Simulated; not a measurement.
{"formula": "Pd3Sb", "space_group": "I4/mmm", "property": "plasma frequency and Fermi velocity", "method": {"name": "r²SCAN", "program": "The DFT code and BoltzTraP2 26.3.1", "known_error": "In our tests on 28 metals, its plasma frequencies missed the measured ones by 13% in the median and were mostly too high, most of all in the magnets Fe and FeSn, at 1.7 and 2.6 times the measured."}, "notes": ["BoltzTraP2 interpolated the bands from 351 irreducible k-points. The sums over the Fermi surface are at 300 K, without spin–orbit coupling. The plasma frequency is Drude's, unscreened. All electrons are taken to have one mean free path λ, which isn't calculated. Correlations that make electrons heavier are left out."], "structure": {"cell": {"a": 3.99, "c": 16.344}, "sites": [["Pd", "4c", 0, 0.5, 0], ["Pd", "4d", 0, 0.5, 0.25], ["Pd", "4e", 0, 0, 0.1198], ["Sb", "4e", 0, 0, 0.3692]], "relaxed_in": "r²SCAN", "starting_structure": "a guess, made by putting other elements into another crystal's structure, and relaxing or resizing it with learned potentials"}, "values": {"plasma_frequency_eV": 3.27, "rms_fermi_velocity_1e5_m_per_s": 5.09, "resistivity_times_mean_free_path_1e-16_ohm_m2": 24.7, "lowest_plasma_frequency_eV": 3.2, "highest_plasma_frequency_eV": 3.4, "resistivity_times_mean_free_path_along_best_axis_1e-16_ohm_m2": 23.7, "resistivity_times_mean_free_path_along_worst_axis_1e-16_ohm_m2": 25.3}, "ground_state": {"method": "r²SCAN", "program": "dft", "energy_above_hull_meV_per_atom": 46, "magnetic_order": "none"}, "notes_on_the_results": {"notes": ["The plasma frequency is 3.20 eV in the ab plane and 3.40 along c, with a root mean square of 3.27. On their own k-mesh, these sums have 0.26 states per eV and atom at the Fermi level.", "The resistivity times λ is 25.3 × 10⁻¹⁶ Ω m² in the ab plane and 23.7 along c, with a harmonic mean of 24.7.", "The remaining notes are on the crystal's structure and ground state.", "Another structure of this formula, one built by analogy with a form of Pd₃Bi, in space group Pmma, lies 6 meV per atom below the crystal."]}, "run_times": {"this_property": ["r²SCAN single point with band energies, 2 runs (8 atoms, 400 k-points): 21 s (bands at 60 k-points) and 32 s (bands at 157 k-points) on 4 vCPUs (Intel Xeon).", "r²SCAN single point with band energies, 3 runs (8 atoms, 400 k-points): from 8 s (bands at 351 k-points) to 11 s (bands at 320 k-points) on 16 vCPUs (AMD EPYC), summing to 28 s.", "BoltzTraP2, band interpolation and Boltzmann transport, 3 runs (8 atoms, 6 bands): from 4 s (60 irreducible k-points) to 5 s (351 irreducible k-points) on 4 vCPUs (AMD EPYC), summing to 13 s.", "Together these used 12 vCPU-minutes."]}}